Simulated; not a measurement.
{"formula": "SiBr2F10", "space_group": "P2_1/c", "property": "orbital make-up of the electronic states", "method": {"name": "r²SCAN+rVV10, with Löwdin's projections of the states", "program": "our DFT code", "known_error": "In our tests on 61 crystals, our DFT code and VASP agreed within 0.05 eV on a centre and 1 point on a share nine times in ten, but another choice of orbitals often changes a share by 10 to 60% of itself, and typically moves a centre by 0.1 eV, or by 0.3 for an early metal's d and 0.7 for a metal's p."}, "notes": ["Our DFT code projects the states on free atoms' orbitals, made orthogonal by Löwdin's method, and our own script averages over energy, so counts and shares are approximate.", "A shell's centre is the mean energy of the middle 80% of its filled states, over all its element's atoms, and its marks are the means around their 10% and 90% points. Its count includes its share of the bonds, so a formally empty shell has one too.", "What a shell has below the lowest energy that is counted, as in the 2s bands of N, O and F, is left out, so its count can be short.", "Energies are from the valence-band top, and states are counted down to −12 eV. A shell may have gaps between its marks, so its centre is a mean and needn't be a level. Weight in a distant band can pull a mark far out, and the centre too.", "The shares of the highest filled and the lowest empty state are means over any states that are degenerate with them. Those within 0.3 eV can differ, since a flatter band nearby can outweigh that state.", "The rest of the states lies in shells that aren't named, such as most elements' outer s, or in no orbital, as between the atoms.", "These states are calculated without spin–orbit coupling, which would split Br 4p.", "The remaining notes are on the crystal's structure and ground state.", "In a crystal of molecules, the gap in r²SCAN+rVV10 was typically 35 to 45% narrower than by G₀W₀ in our tests."], "structure": {"cell": {"a": 4.937, "b": 12.602, "c": 6.264, "beta": 114.22}, "sites": [["Si", "2a", 0, 0, 0], ["Br", "4e", 0.3321, 0.1343, 0.6738], ["F", "4e", 0.0227, 0.1798, 0.4329], ["F", "4e", -0.0042, 0.0357, 0.7321], ["F", "4e", 0.2564, 0.5978, 0.5266], ["F", "4e", 0.2701, 0.0841, 0.1343], ["F", "4e", 0.4331, 0.714, 0.9036]], "relaxed_in": "r²SCAN+rVV10", "starting_structure": "a guess, made by putting other elements into another crystal's structure, and relaxing or resizing it with learned potentials"}, "values": {"filled_shells": {"Si 3p": {"electrons_per_atom": 0.6, "centre_eV": -4.88, "lower_mark_eV": -6.3, "upper_mark_eV": -3.4}, "Br 4p": {"electrons_per_atom": 3.3, "centre_eV": -3.73, "lower_mark_eV": -7.2, "upper_mark_eV": -0.1}, "F 2p": {"electrons_per_atom": 5.5, "centre_eV": -3.21, "lower_mark_eV": -6.1, "upper_mark_eV": -1.2}}, "shares_within_0.3_eV_of_the_valence_band_top_percent": {"Br 4p": 60, "F 2p": 39, "the rest": 1}, "shares_within_0.3_eV_of_the_conduction_band_bottom_percent": {"Br 4p": 60, "F 2p": 32, "Si 3p": 1, "the rest": 8}, "shares_of_the_highest_filled_state_percent": {"Br 4p": 58, "F 2p": 41, "the rest": 1}, "shares_of_the_lowest_empty_state_percent": {"Br 4p": 61, "F 2p": 30, "the rest": 9}}, "ground_state": {"method": "r²SCAN+rVV10", "program": "our DFT code", "energy_above_hull_meV_per_atom": 2, "magnetic_order": "none"}, "run_times": {"this_property": ["Our DFT code, r²SCAN+rVV10 single point with density of states (26 atoms, 90 k-points, 600-point k-mesh for the density of states): 88 s on 16 vCPUs (Intel Xeon)."]}}